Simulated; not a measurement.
{"formula": "Y6NiIr", "space_group": "Pmc2_1", "property": "magnetic ground state among collinear orders", "method": {"name": "r²SCAN", "program": "dft", "known_error": "On metals of V to Ni other than oxides and halides in our tests, it told rightly whether a magnet has a net moment or is an antiferromagnet in 82 of 96, made strong magnets' net moments 14% too large on average, and gave moments to 13 of 22 that have no magnetic order. Its competing phases and elements may have used any of our builds. Put on one zero, their energies agreed within 0.13 meV per atom in nine of ten, but about one magnetic run in fifty ended in another state."}, "notes": ["The moments are spins alone, and a site's is that within a sphere whose radius is about 0.4 of its atom's shortest bond.", "A label such as Y1 counts that element's sites, in the structure's order.", "The values with spin–orbit coupling rest on a further run, with no atom moved and the spins started along c. All the others leave it out.", "The polarisation is averaged over about 0.1 eV."], "caution": "Some of these results are doubtful; see the notes after them.", "values": {"magnetic_order": "ferromagnetic", "kind_of_order_is_decided_in_this_method": true, "net_moment_μB_per_formula_unit": 0.79, "magnetisation_T": 0.043, "site_moments_μB": {"Y1": 0.05, "Y4": 0.04, "Ni": 0.07, "Ir": 0.03}, "spin_polarisation_at_fermi_level_percent": 15, "with_spin_orbit": {"net_spin_moment_μB_per_formula_unit": 0.69}, "without_it_on_the_same_k_points": {"net_spin_moment_μB_per_formula_unit": 0.66}, "list_of_orders": [{"order": "parallel spins", "energy_meV_per_magnetic_atom": 0}, {"order": "no moments", "energy_meV_per_magnetic_atom": 8.7}]}, "structure": {"cell": {"a": 9.606, "b": 6.392, "c": 7.037}, "sites": [["Y", "2a", 0, 0.1085, 0], ["Y", "2b", 0.5, 0.3879, 0.0741], ["Y", "4c", 0.1831, 0.4269, 0.3671], ["Y", "4c", 0.3158, 0.0688, 0.7109], ["Ni", "2a", 0, 0.3046, 0.6539], ["Ir", "2b", 0.5, 0.2021, 0.4213]], "relaxed_in": "r²SCAN", "starting_structure": "a guess, made by putting other elements into another crystal's structure, and relaxing or resizing it with learned potentials"}, "ground_state": {"method": "r²SCAN", "program": "dft", "energy_above_hull_meV_per_atom": 8}, "notes_on_the_results": {"notes": ["By their coarse meshes of k-points, the list's energies can be several meV off.", "DFT often gives a metal weak moments that the real one lacks, so this one's may not be real.", "This is the lowest state found from 11 collinear starts. The list's distances and energies, per magnetic atom, are from rougher runs with fewer k-points, on the structure relaxed from parallel spins. With the two compared states relaxed and with the full k-points, the best other state lies 6.4 meV per magnetic atom higher. Most of the moment lies outside the spheres of the atoms that count as magnetic, so these energies aren't couplings between those atoms' spins. The atoms that count as magnetic here are half of the Y and all of the Ni."]}}